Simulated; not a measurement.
{"step": "CH3C(C)CH3* → CH3C(C)CH2* + H*", "face": "β-Mo₂N(001)", "method": "r²SCAN+rVV10 single points in two plane-wave PAW programs, our DFT code and VASP 6.6.1 (at 600 eV, mostly on its GW or hard potentials, with real-space projectors and from a rough start in RPBE), on a saddle and the minima on its two sides, as rev-vdW-DF2 made them from a learned potential's path. They share the slab of 108 atoms, the k-mesh and the smearing. Both values are without spin, so that they can be compared. rev-vdW-DF2 found no moment at the saddle, though r²SCAN may have a lower, magnetic state. The minima needn't be the lowest states of the reactants and products, and a star marks what is adsorbed. This tests the programs, and says nothing of the functional's own error.", "bonded": {"before": "C to 4 Mo; C to 1 Mo", "top": "C to 4 Mo; C to 1 Mo (×2); H to 1 Mo", "after": "C to 4 Mo; C to 1 Mo (×2); H to 4 Mo"}, "top_above_the_minimum_before_it_eV": {"our DFT code": 0.735, "VASP": 0.731, "difference": "0.004 eV, 0.5% of their mean size"}, "top_above_the_minimum_after_it_eV": {"our DFT code": 0.787, "VASP": 0.784, "difference": "0.003 eV, 0.4% of their mean size"}, "run_times": ["r²SCAN+rVV10 single point on a slab in our DFT code, with a search for lower electronic states, 3 runs (118 atoms): 260 to 908 s each on 16 vCPUs (Intel Xeon)."]}